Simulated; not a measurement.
{"material": "P-6m2 WN(0001) on Pca2₁ ZrO₂(210)", "family": "metals on semiconductors and insulators", "design": {"substrate": "ZrO2 Pca2_1", "film": "WN", "fit": 1}, "method": "One abrupt interface between two stoichiometric slabs in vacuum, at 0 K, with the film strained to the substrate. Indices are on the axes of each space group's standard setting. Each crystal was relaxed beforehand in r²SCAN+rVV10 in VASP. The learned potential PET-MAD ranked its faces and endings, and with D3 chose the arrangement, and but for magnetic metals and some other magnets set the film's thinning and inner displacements and each slab's far face, which DFT holds as they are. r²SCAN+rVV10 in our DFT code (PAW, 480 eV, dipole correction) relaxed up to 6 Å on each side of the interface, and the same atoms of each slab alone, for up to three pairs of endings. The values are those of the pair with the highest work of separation less the cost of its two cuts, which is the potential's less what the bare slabs gain in DFT. Band edges are those of the unstrained bulk crystals in HSE06, plus any spin–orbit shift from r²SCAN in VASP, lined up by the atoms' potentials in each slab's middle, and followed to the interface along any field there.", "check_against_measurements": {"summary": "The barriers were compared with published measurements on 249 pairs, whatever face was measured and with a pair's two barriers related by its measured gap, and were 0.45 eV off for electrons and 0.53 for holes (root mean square), with the largest misses on wide gaps. Their differences between two substrates under one metal beat predicting none, though for electrons only narrowly without the gaps of over 5 eV, but those between two metals on one substrate didn't: they were 0.44 eV off against 0.38, though 70% of those measured at 0.2 eV or more had the right sign. The works were compared with those of 62 pairs, mostly from liquid drops on ceramics or glass and then raised by 28% (the median by which the solid metals' calculated surface energies exceed their liquids' measured surface tensions), and were 0.76 J/m² too high on average, most of all on nitrides, SiC and diamond, and their differences were worse than predicting none (1.04 against 0.54 J/m²). The dipole is unchecked. Where two metals' barriers were calculated to differ by 0.65 eV or more, the measured difference was typically a third of that, so a ranking of metals is the calculation's, and may not hold in real contacts. The 25 electron barriers that were calculated at 0.6 eV or less, with 1.5 eV or more for holes, were 0.5 eV too low on average. About a fifth of the library was added after this comparison: most of its magnets, ordered alloys and semimetals, every crystal of over 24 atoms, and those with Pr, Nd or a noble gas. Eleven electron barriers with those metals, seven of them Cr's, were then 0.77 eV off, or 0.43 without Cr on BN, which was 2.2 eV too low. Three more were stopped unfinished.", "properties": {"electron barrier": {"bar": "missed, with an error in a change of substrate of 0.63 eV, against a bar of 0.40 and 1.31 for predicting no change", "least_change_taken_as_resolved": "0.65 eV"}, "hole barrier": {"bar": "missed, with an error in a change of substrate of 0.80 eV, against a bar of 0.40 and 1.71 for predicting no change", "least_change_taken_as_resolved": "0.8 eV"}}, "failed": {"a barrier's change between two metals on one substrate": "an error of 0.44 eV, against a bar of 0.40 and 0.38 for predicting no change", "work of separation": "an error in a change of 1.04 J/m², against a bar of 0.45 and 0.54 for predicting no change"}}, "known_limit": "Against measurements of liquid metals on crystals with a gap, this method's works of separation did worse than predicting no change. They are those of ideal, clean faces, and can be many times the measured ones, above all on diamond, SiC and nitrides.", "warnings": ["Nothing tests how far the two crystals would react in time, or whether this interface could be grown. Other faces, endings or oxygen contents can give very different values."], "substrate": {"formula": "ZrO2", "space_group": "Pca2_1", "lattice_lengths_A": [5.272, 5.064, 5.085], "face": "(210)", "cells_in_the_ending": 1, "outer_planes_before_relaxing": "ZrO, ZrO at 0.3 Å, O₃ at 0.7 Å, O₂ at 1.1 Å", "on_the_relaxed_bare_face": "each element's outermost atom lies at a depth of 0.0 Å for O and 0.7 Å for Zr", "hse06_gap_eV": 5.5, "r2scan_rvv10_gap_without_spin_orbit_coupling_eV": 4.39, "spin_orbit_coupling_included": true, "bare_ionisation_energy_eV": 7.57, "bare_electron_affinity_eV": 2.07}, "film": {"formula": "WN", "space_group": "P-6m2", "lattice_lengths_A": [2.845, 2.845, 2.888], "face": "(0001)", "cells_in_the_ending": 1, "outer_planes_before_relaxing": "W, N at 1.4 Å, W at 2.9 Å", "on_the_relaxed_bare_face": "each element's outermost atom lies at a depth of 0.0 Å for W and 1.4 Å for N", "note": "The lattice lengths are the unstrained crystal's, and the bare levels the strained film's.", "bare_work_function_eV": 5.24}, "fit": "8 cells of WN(0001) on 1 of ZrO₂(210), with [10-10] along [001], in 58.1 Å² and 160 atoms; the film is strained by +3.2% and +0.3% in the plane and −1.2% along its normal", "values": {"electron_barrier_eV": 1.71, "hole_barrier_eV": 3.79, "work_of_separation_J_per_m2": 2.29, "shortest_distance_across_A": 1.97, "interface_dipole_eV": 1.46}, "standard_errors": {}, "definitions": {"electron_barrier_eV": "The substrate's conduction edge less the Fermi level.", "hole_barrier_eV": "The Fermi level less the substrate's valence edge.", "work_of_separation_J_per_m2": "The energy to part the interface into two relaxed slabs, with the film still strained.", "shortest_distance_across_A": "The shortest distance between an atom of the substrate and one of the film.", "interface_dipole_eV": "How far joining raises the film's levels against the substrate's, from where a common vacuum level puts them."}, "search": ["the learned potential PET-MAD, with D3's dispersion, relaxed 32 placings of 2 pairs of endings, and has a work of separation of 1.91 J/m² for this one", "ZrO₂ ends, before relaxing and in one cell of its face, in ZrO, ZrO at 0.3 Å, O₃ at 0.7 Å, O₂ at 1.1 Å", "WN ends, before relaxing and in one cell of its face, in W, N at 1.4 Å, W at 2.9 Å"], "other_endings": ["in the same DFT with WN ending in N, W at 1.4 Å, N at 2.9 Å, which ranks 1.64 J/m² behind: electron barrier 4.71 eV, hole barrier 0.79 eV, dipole +0.25 eV and work of separation 0.64 J/m², with a bare work function of 7.02 eV for WN and N–Zr nearest across (its joined cell's furthest atom, of O, moved 0.47 Å; less sure, for a field in a slab)"], "bonding": "shortest distance across 1.97 Å (W–O, the film's atom first); contacts within 1.17 times their covalent radii and 0.7 Å of both atoms' shortest: W–O 6.9 per nm² at 1.97–2.10 Å, W–Zr 6.9 per nm² at 2.80–3.85 Å", "structure": {"cell_A": [[5.085, 0.0, 0.0], [0.0, 11.418, 0.0], [0.0, 0.0, 43.2]], "symbols": "O Zr Zr O O O O O O Zr Zr O O Zr Zr O O O O O O Zr Zr O O Zr Zr O O O O O O Zr Zr O O Zr Zr O O O O O O Zr Zr O O Zr Zr O O O O O O Zr Zr O O Zr Zr O O O O O O Zr Zr O O Zr Zr O O O O O O Zr Zr O O Zr Zr O O O O O O Zr Zr O N W N W N W N W N W N W N W N W N W N W N W N W N W N W N W N W N W N W N W N W N W N W N W N W N W N W N W N W N W N W N W N W", "substrate_atoms": 96, "positions_from_the_learned_potential_A": [[0.91, 6.38, 6.73], [2.08, 5.04, 7.55], [0.16, 10.7, 7.38], [1.18, 0.81, 6.71], [1.36, 9.08, 7.52], [3.96, 8.96, 7.7], [0.93, 3.41, 7.7], [3.45, 3.36, 7.79], [3.49, 0.03, 8.11], [2.28, 1.73, 8.15], [0.13, 7.46, 8.25], [3.49, 6.18, 8.44], [0.96, 10.99, 9.2], [2.65, 9.58, 9.13], [4.88, 3.67, 9.4], [0.99, 5.55, 9.26], [1.15, 2.08, 9.84], [3.71, 1.99, 10.05], [1.34, 8.08, 9.95], [3.89, 8.02, 10.15], [3.23, 4.45, 10.46], [2.62, 6.39, 10.49], [5.04, 0.49, 10.8], [3.32, 10.7, 10.76], [0.66, 3.89, 11.49], [2.47, 2.77, 11.56], [0.02, 8.29, 11.83], [0.74, 10.19, 11.83], [1.27, 6.56, 12.14], [3.81, 6.48, 12.31], [1.27, 1.2, 12.32], [3.81, 1.11, 12.49], [3.25, 8.91, 12.77], [2.55, 10.82, 12.8], [0.01, 4.96, 13.08], [3.25, 3.83, 13.1], [0.71, 8.34, 13.87], [2.55, 7.21, 13.88], [0.01, 1.35, 14.17], [0.71, 3.26, 14.2], [1.27, 11.06, 14.48], [3.81, 10.97, 14.65], [1.27, 5.69, 14.66], [3.81, 5.61, 14.83], [3.25, 1.98, 15.11], [2.55, 3.9, 15.13], [0.01, 9.46, 15.42], [3.25, 8.33, 15.44], [0.71, 1.41, 16.21], [2.55, 0.28, 16.22], [0.01, 5.84, 16.51], [0.71, 7.75, 16.54], [1.27, 4.13, 16.82], [3.81, 4.04, 16.98], [1.27, 10.18, 17.0], [3.81, 10.1, 17.16], [3.25, 6.47, 17.45], [2.55, 8.39, 17.47], [0.01, 2.53, 17.76], [3.25, 1.4, 17.78], [0.71, 5.9, 18.55], [2.55, 4.77, 18.56], [0.01, 10.33, 18.85], [0.71, 0.83, 18.88], [1.27, 8.62, 19.16], [3.81, 8.54, 19.32], [1.27, 3.26, 19.34], [3.8, 3.15, 19.58], [3.32, 10.98, 19.86], [2.54, 1.43, 19.79], [5.08, 6.99, 20.07], [3.28, 5.85, 20.16], [0.8, 10.44, 20.86], [2.53, 9.21, 20.91], [0.07, 3.37, 21.16], [0.82, 5.27, 21.08], [1.29, 1.71, 21.45], [3.84, 1.66, 21.82], [1.22, 7.74, 21.59], [3.74, 7.55, 22.01], [3.72, 4.27, 22.45], [2.42, 5.86, 22.17], [5.08, 0.03, 22.38], [3.3, 10.33, 22.47], [1.2, 3.68, 23.09], [2.6, 2.23, 23.36], [4.96, 7.92, 23.61], [0.72, 9.72, 23.42], [1.12, 6.33, 23.72], [3.7, 6.2, 24.65], [1.23, 0.82, 23.81], [3.69, 0.59, 24.65], [3.53, 8.84, 24.75], [2.35, 10.48, 24.44], [5.05, 4.67, 24.39], [3.65, 3.21, 24.79], [0.17, 8.92, 36.49], [3.59, 8.92, 35.38], [0.23, 8.92, 33.83], [3.64, 8.92, 32.49], [0.25, 8.91, 31.09], [3.62, 8.91, 29.66], [0.18, 8.89, 28.31], [3.69, 8.91, 26.73], [0.17, 0.36, 36.49], [3.59, 0.36, 35.38], [0.23, 0.35, 33.83], [3.64, 0.36, 32.49], [0.25, 0.35, 31.09], [3.63, 0.35, 29.66], [0.19, 0.37, 28.31], [3.71, 0.44, 26.7], [2.71, 10.35, 36.49], [1.05, 10.35, 35.38], [2.77, 10.35, 33.83], [1.09, 10.35, 32.49], [2.78, 10.34, 31.09], [1.12, 10.34, 29.65], [2.85, 10.35, 28.28], [1.12, 10.34, 26.99], [0.17, 3.21, 36.49], [3.59, 3.21, 35.38], [0.23, 3.21, 33.83], [3.64, 3.21, 32.49], [0.25, 3.2, 31.09], [3.63, 3.21, 29.67], [0.19, 3.19, 28.3], [3.64, 3.23, 26.76], [2.71, 1.79, 36.49], [1.05, 1.78, 35.38], [2.77, 1.78, 33.83], [1.09, 1.78, 32.49], [2.77, 1.78, 31.08], [1.11, 1.78, 29.62], [2.82, 1.78, 28.26], [1.09, 1.76, 26.9], [0.17, 6.07, 36.49], [3.59, 6.07, 35.38], [0.23, 6.06, 33.83], [3.64, 6.06, 32.49], [0.25, 6.06, 31.09], [3.63, 6.07, 29.64], [0.18, 6.07, 28.3], [3.59, 6.13, 26.65], [2.71, 4.64, 36.49], [1.05, 4.64, 35.38], [2.77, 4.64, 33.83], [1.09, 4.64, 32.49], [2.78, 4.63, 31.09], [1.11, 4.63, 29.65], [2.83, 4.64, 28.27], [1.08, 4.63, 26.96], [2.71, 7.5, 36.49], [1.05, 7.49, 35.38], [2.77, 7.49, 33.83], [1.09, 7.49, 32.49], [2.77, 7.49, 31.09], [1.11, 7.48, 29.62], [2.82, 7.49, 28.26], [1.07, 7.48, 26.91]], "relaxed_positions_A": [[0.91, 6.38, 6.73], [2.08, 5.04, 7.55], [0.16, 10.7, 7.38], [1.18, 0.81, 6.71], [1.36, 9.08, 7.52], [3.96, 8.96, 7.7], [0.93, 3.41, 7.7], [3.45, 3.36, 7.79], [3.49, 0.03, 8.11], [2.28, 1.73, 8.15], [0.13, 7.46, 8.25], [3.49, 6.18, 8.44], [0.96, 10.99, 9.2], [2.65, 9.58, 9.13], [4.88, 3.67, 9.4], [0.99, 5.55, 9.26], [1.15, 2.08, 9.84], [3.71, 1.99, 10.05], [1.34, 8.08, 9.95], [3.89, 8.02, 10.15], [3.23, 4.45, 10.46], [2.62, 6.39, 10.49], [5.04, 0.49, 10.8], [3.32, 10.7, 10.76], [0.66, 3.89, 11.49], [2.47, 2.77, 11.56], [0.02, 8.29, 11.83], [0.74, 10.19, 11.83], [1.27, 6.56, 12.14], [3.81, 6.48, 12.31], [1.27, 1.2, 12.32], [3.81, 1.11, 12.49], [3.25, 8.91, 12.77], [2.55, 10.82, 12.8], [0.01, 4.96, 13.08], [3.25, 3.83, 13.1], [0.71, 8.34, 13.87], [2.55, 7.21, 13.88], [0.01, 1.35, 14.17], [0.71, 3.26, 14.2], [1.27, 11.06, 14.48], [3.81, 10.97, 14.65], [1.27, 5.69, 14.66], [3.81, 5.61, 14.83], [3.25, 1.98, 15.11], [2.55, 3.9, 15.13], [0.01, 9.46, 15.42], [3.25, 8.33, 15.44], [0.71, 1.41, 16.21], [2.55, 0.28, 16.22], [0.01, 5.84, 16.51], [0.71, 7.75, 16.54], [1.27, 4.13, 16.82], [3.81, 4.04, 16.98], [1.27, 10.18, 17.0], [3.81, 10.1, 17.16], [3.25, 6.47, 17.45], [2.55, 8.39, 17.47], [0.01, 2.53, 17.76], [3.25, 1.4, 17.78], [0.71, 5.9, 18.55], [2.55, 4.77, 18.56], [0.01, 10.33, 18.85], [0.71, 0.83, 18.88], [1.27, 8.62, 19.16], [3.81, 8.54, 19.32], [1.27, 3.26, 19.34], [3.81, 3.13, 19.56], [3.31, 10.98, 19.83], [2.53, 1.44, 19.82], [5.07, 6.99, 20.1], [3.28, 5.83, 20.14], [0.77, 10.43, 20.86], [2.52, 9.22, 20.92], [0.07, 3.38, 21.18], [0.83, 5.27, 21.07], [1.28, 1.7, 21.45], [3.83, 1.66, 21.82], [1.23, 7.73, 21.59], [3.75, 7.54, 22.0], [3.73, 4.27, 22.44], [2.42, 5.86, 22.21], [5.06, 0.03, 22.41], [3.28, 10.33, 22.45], [1.21, 3.7, 23.08], [2.6, 2.25, 23.38], [4.94, 7.9, 23.63], [0.71, 9.71, 23.43], [1.12, 6.33, 23.73], [3.71, 6.2, 24.6], [1.22, 0.83, 23.82], [3.71, 0.58, 24.6], [3.53, 8.87, 24.75], [2.32, 10.5, 24.45], [5.06, 4.68, 24.41], [3.66, 3.21, 24.78], [0.17, 8.93, 36.47], [3.59, 8.92, 35.36], [0.23, 8.92, 33.81], [3.63, 8.92, 32.47], [0.24, 8.93, 31.07], [3.6, 8.91, 29.64], [0.12, 8.89, 28.27], [3.68, 8.91, 26.72], [0.17, 0.36, 36.47], [3.59, 0.36, 35.36], [0.23, 0.36, 33.81], [3.63, 0.36, 32.47], [0.24, 0.35, 31.08], [3.59, 0.36, 29.63], [0.15, 0.38, 28.29], [3.72, 0.45, 26.69], [2.71, 10.35, 36.47], [1.04, 10.35, 35.36], [2.77, 10.35, 33.81], [1.09, 10.35, 32.47], [2.76, 10.35, 31.05], [1.1, 10.35, 29.6], [2.88, 10.36, 28.22], [1.14, 10.33, 27.01], [0.17, 3.22, 36.47], [3.59, 3.21, 35.36], [0.23, 3.21, 33.81], [3.63, 3.21, 32.47], [0.24, 3.22, 31.04], [3.61, 3.2, 29.65], [0.12, 3.16, 28.21], [3.62, 3.22, 26.76], [2.71, 1.79, 36.47], [1.04, 1.79, 35.36], [2.77, 1.79, 33.81], [1.09, 1.79, 32.47], [2.76, 1.78, 31.07], [1.1, 1.79, 29.62], [2.8, 1.76, 28.23], [1.1, 1.76, 26.89], [0.17, 6.07, 36.47], [3.59, 6.07, 35.36], [0.23, 6.07, 33.81], [3.63, 6.07, 32.47], [0.24, 6.06, 31.05], [3.63, 6.07, 29.64], [0.11, 6.07, 28.21], [3.63, 6.14, 26.68], [2.71, 4.65, 36.47], [1.04, 4.64, 35.36], [2.77, 4.64, 33.81], [1.09, 4.64, 32.47], [2.75, 4.64, 31.08], [1.1, 4.63, 29.59], [2.84, 4.64, 28.31], [1.09, 4.62, 26.97], [2.71, 7.5, 36.47], [1.04, 7.5, 35.36], [2.77, 7.49, 33.81], [1.09, 7.49, 32.47], [2.76, 7.49, 31.07], [1.09, 7.49, 29.6], [2.82, 7.5, 28.25], [1.09, 7.47, 26.93]], "largest_force_eV_per_A": 0.044}, "run_times": ["structure search with the learned potential PET-MAD and D3 (160 atoms): 343 s on 16 vCPUs (AMD EPYC).", "r²SCAN+rVV10 potentials and edges of a bulk crystal in our DFT code (12 atoms): 8 s on 16 vCPUs (Intel Xeon).", "HSE06 band edges of a bulk crystal in our DFT code (12 atoms): 8 s on 16 vCPUs (AMD EPYC).", "r²SCAN+rVV10 relaxation of a slab in our DFT code, 5 runs (64 to 160 atoms): 53 to 718 s each on 16 vCPUs (AMD EPYC, Intel Xeon).", "r²SCAN+rVV10 single point of a slab in our DFT code, 5 runs (64 to 160 atoms): 43 to 610 s each on 16 vCPUs (AMD EPYC)."]}